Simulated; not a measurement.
{"material": "F-43m GaN(110) on F-43m LiZnP(110)", "family": "junctions of semiconductors and insulators", "design": {"substrate": "LiZnP", "film": "GaN F-43m", "fit": 1}, "method": "One abrupt interface between two stoichiometric slabs in vacuum, at 0 K, with the film strained to the substrate. Indices are on the axes of each space group's standard setting. Each crystal was relaxed beforehand in r²SCAN+rVV10 in VASP. The learned potential PET-MAD ranked its faces and endings, and with D3 chose the arrangement, and but for magnetic metals and some other magnets set the film's thinning and inner displacements and each slab's far face, which DFT holds as they are. r²SCAN+rVV10 in our DFT code (PAW, 480 eV, dipole correction) relaxed up to 6 Å on each side of the interface, and the same atoms of each slab alone, for up to three pairs of endings. The values are those of the pair with the highest work of separation less the cost of its two cuts, which is the potential's less what the bare slabs gain in DFT. Band edges are those of the unstrained bulk crystals in HSE06, plus any spin–orbit shift from r²SCAN in VASP, lined up by the atoms' potentials in each slab's middle, and followed to the interface along any field there.", "check_against_measurements": {"summary": "The valence offsets were compared with published measurements on 103 pairs, whatever face was measured, and the conduction offsets on 40, many of them derived from measured gaps. They were 0.91 and 0.93 eV off (root mean square). Half of the valence offsets were within 0.38 eV, but 19 missed by over 1 eV, and the worst by 3.9 eV. Sorted afterwards, those with a face that is said to be made neutral by a partly filled plane, or with a warning of a field, did no better than predicting no change, and those with a gap of over 6 eV were about 1.2 eV off. The work and the dipole are unchecked. About a fifth of the library was added after this comparison: most of its magnets, ordered alloys and semimetals, every crystal of over 24 atoms, and those with Pr, Nd or a noble gas.", "properties": {"valence offset": {"bar": "missed, with a mean error in a change of 0.92 eV, against a bar of 0.35 and 1.76 for predicting no change", "least_change_taken_as_resolved": "0.95 eV"}, "conduction offset": {"bar": "missed, with a mean error in a change of 0.70 eV, against a bar of 0.35 and 1.42 for predicting no change", "least_change_taken_as_resolved": "0.95 eV"}}}, "known_limit": "Our DFT code often warns that a k-mesh, which is shifted off Γ, lacks the crystal's symmetry. For 107 bulk crystals with that warning, the HSE06 gaps were within 0.1 eV of VASP's. Its effect on the slabs is untested.", "warnings": ["Nothing tests how far the two crystals would react in time, or whether this interface could be grown. Other faces, endings or oxygen contents can give very different values."], "caution": "Some of these results are doubtful; see the notes after them.", "substrate": {"formula": "LiZnP", "space_group": "F-43m", "lattice_lengths_A": [5.689, 5.689, 5.689], "face": "(110)", "cells_in_the_ending": 1, "outer_planes_before_relaxing": "LiZnP, LiZnP at 2.0 Å", "on_the_relaxed_bare_face": "each element's outermost atom lies at a depth of 0.0 Å for Li, 0.2 Å for P and 0.7 Å for Zn", "hse06_gap_eV": 1.85, "r2scan_rvv10_gap_without_spin_orbit_coupling_eV": 1.52, "spin_orbit_coupling_included": true, "bare_ionisation_energy_eV": 4.46, "bare_electron_affinity_eV": 2.61}, "film": {"formula": "GaN", "space_group": "F-43m", "lattice_lengths_A": [4.497, 4.497, 4.497], "face": "(110)", "cells_in_the_ending": 1, "outer_planes_before_relaxing": "GaN, GaN at 1.6 Å", "on_the_relaxed_bare_face": "each element's outermost atom lies at a depth of 0.0 Å for N and 0.2 Å for Ga", "note": "The lattice lengths are the unstrained crystal's, and the bare levels the strained film's.", "hse06_gap_eV": 3.0, "r2scan_rvv10_gap_without_spin_orbit_coupling_eV": 2.14, "spin_orbit_coupling_included": true, "bare_ionisation_energy_eV": 6.7, "bare_electron_affinity_eV": 3.7}, "fit": "3 cells of GaN(110) on 2 of LiZnP(110), with [1-1-2] along [001], in 45.8 Å² and 138 atoms; the film is strained by +3.3% and +3.3% in the plane and −1.4% along its normal", "values": {"valence_offset_eV": -1.75, "conduction_offset_eV": -0.6, "work_of_separation_J_per_m2": 1.1, "shortest_distance_across_A": 1.96, "interface_dipole_eV": 0.5, "alignment": "staggered (type II), with the lower conduction edge in GaN and the higher valence edge in LiZnP"}, "standard_errors": {}, "definitions": {"valence_offset_eV": "The film's valence edge less the substrate's.", "conduction_offset_eV": "The film's conduction edge less the substrate's.", "work_of_separation_J_per_m2": "The energy to part the interface into two relaxed slabs, with the film still strained.", "shortest_distance_across_A": "The shortest distance between an atom of the substrate and one of the film.", "interface_dipole_eV": "How far joining raises the film's levels against the substrate's, from where a common vacuum level puts them."}, "search": ["the learned potential PET-MAD, with D3's dispersion, relaxed 32 placings, and has a work of separation of 1.19 J/m² for this one", "LiZnP ends, before relaxing and in one cell of its face, in LiZnP, LiZnP at 2.0 Å", "GaN ends, before relaxing and in one cell of its face, in GaN, GaN at 1.6 Å"], "other_endings": [], "bonding": "shortest distance across 1.96 Å (N–Li, the film's atom first); contacts within 1.17 times their covalent radii and 0.7 Å of both atoms' shortest: N–Li 4.4 per nm² at 1.96–1.99 Å, N–Zn 2.2 per nm² at 2.01 Å, Ga–P 4.4 per nm² at 2.49–2.50 Å", "structure": {"cell_A": [[0.0, 5.689, 0.0], [-8.046, 0.0, 0.0], [0.0, 0.0, 53.76]], "symbols": "Li Zn P Li Zn P Li Zn P Li Zn P Li Zn P Li Zn P Li Zn P Li Zn P Li Zn P Li Zn P Li Zn P Li Zn P Li Zn P Li Zn P Li Zn P Li Zn P Li Zn P Li Zn P Li Zn P Li Zn P Li Zn P Li Zn P Ga N Ga N Ga N Ga N Ga N Ga N Ga N Ga N Ga N Ga N Ga N Ga N Ga N Ga N Ga N Ga N Ga N Ga N Ga N Ga N Ga N Ga N Ga N Ga N Ga N Ga N Ga N Ga N Ga N Ga N Ga N Ga N Ga N Ga N Ga N Ga N", "substrate_atoms": 66, "positions_from_the_learned_potential_A": [[-4.02, 5.63, 7.03], [-4.02, 2.5, 7.66], [-2.01, 1.41, 7.22], [-2.01, 2.89, 9.31], [-2.01, 0.05, 9.21], [-4.02, 4.3, 9.21], [-4.02, 5.68, 11.25], [-4.02, 2.83, 11.26], [-2.01, 1.42, 11.27], [-2.01, 2.84, 13.26], [-2.01, 0.0, 13.26], [-4.02, 4.27, 13.26], [-4.02, 0.0, 15.27], [-4.02, 2.84, 15.27], [-2.01, 1.42, 15.27], [-2.01, 2.84, 17.28], [-2.01, 0.0, 17.28], [-4.02, 4.27, 17.28], [-4.02, 0.0, 19.29], [-4.02, 2.84, 19.29], [-2.01, 1.42, 19.29], [-2.01, 2.84, 21.3], [-2.01, 0.0, 21.3], [-4.02, 4.27, 21.3], [-4.01, 0.0, 23.33], [-4.02, 2.9, 23.35], [-2.01, 1.43, 23.28], [-2.21, 2.74, 25.28], [-2.04, 5.65, 25.26], [-4.0, 4.31, 25.37], [-2.2, 4.09, 27.56], [-4.0, 1.72, 27.87], [-1.87, 1.16, 27.39], [-8.04, 5.63, 7.03], [-8.05, 2.5, 7.66], [-6.03, 1.41, 7.22], [-6.03, 2.89, 9.31], [-6.03, 0.05, 9.21], [-8.05, 4.3, 9.21], [-8.04, 5.68, 11.25], [-8.05, 2.83, 11.26], [-6.03, 1.42, 11.27], [-6.03, 2.84, 13.26], [-6.03, 0.0, 13.26], [0.0, 4.27, 13.26], [-8.05, 0.0, 15.27], [0.0, 2.84, 15.27], [-6.03, 1.42, 15.27], [-6.03, 2.84, 17.28], [-6.03, 0.0, 17.28], [-8.05, 4.27, 17.28], [0.0, 0.0, 19.29], [-8.05, 2.84, 19.29], [-6.03, 1.42, 19.29], [-6.03, 2.84, 21.3], [-6.03, 0.0, 21.3], [0.0, 4.27, 21.3], [-0.01, 5.69, 23.3], [-0.01, 2.82, 23.32], [-6.04, 1.41, 23.29], [-5.94, 2.94, 25.22], [-6.0, 5.65, 25.27], [-0.05, 4.27, 25.32], [-7.1, 5.14, 27.81], [-0.08, 2.46, 26.79], [-6.11, 1.52, 27.09], [-3.85, 0.88, 46.53], [-4.7, 4.92, 46.73], [-3.98, 3.89, 45.26], [-4.68, 2.04, 45.22], [-3.99, 1.06, 43.62], [-1.99, 1.08, 43.64], [-3.99, 3.91, 42.08], [-4.68, 2.03, 42.08], [-3.99, 1.07, 40.51], [-1.99, 1.08, 40.51], [-6.67, 2.01, 38.94], [-4.68, 2.03, 38.94], [-3.99, 1.07, 37.38], [-4.68, 4.88, 37.38], [-3.99, 3.91, 35.81], [-4.68, 2.03, 35.81], [-3.99, 1.07, 34.27], [-1.99, 1.09, 34.24], [-3.98, 3.91, 32.76], [-4.68, 2.05, 32.72], [-3.95, 1.08, 31.18], [-1.99, 1.12, 31.1], [-3.85, 3.82, 29.95], [-4.63, 2.12, 29.7], [-6.54, 4.67, 46.53], [-7.38, 3.03, 46.73], [-6.66, 2.0, 45.26], [-7.37, 0.15, 45.22], [-6.67, 4.85, 43.62], [-4.67, 4.87, 43.64], [-6.67, 2.01, 42.08], [-7.36, 0.14, 42.08], [-6.67, 4.86, 40.51], [-4.68, 4.88, 40.51], [-1.31, 0.12, 38.94], [-7.36, 0.14, 38.94], [-6.67, 4.86, 37.38], [-7.36, 2.98, 37.38], [-6.67, 2.01, 35.81], [-7.36, 0.14, 35.81], [-6.68, 4.85, 34.26], [-4.68, 4.89, 34.27], [-6.68, 1.99, 32.67], [-7.36, 0.11, 32.69], [-6.71, 4.81, 31.12], [-4.71, 4.94, 31.18], [-6.57, 1.78, 29.58], [-7.4, 0.06, 29.63], [-1.17, 2.77, 46.53], [-2.02, 1.13, 46.73], [-1.3, 0.1, 45.26], [-2.0, 3.94, 45.22], [-1.3, 2.95, 43.62], [-7.35, 2.97, 43.64], [-1.31, 0.12, 42.08], [-1.99, 3.93, 42.08], [-1.31, 2.96, 40.51], [-7.36, 2.98, 40.51], [-3.99, 3.91, 38.94], [-1.99, 3.93, 38.94], [-1.31, 2.96, 37.38], [-1.99, 1.08, 37.38], [-1.31, 0.12, 35.81], [-1.99, 3.93, 35.81], [-1.31, 2.96, 34.24], [-7.36, 2.98, 34.22], [-1.3, 0.12, 32.68], [-1.99, 3.93, 32.65], [-1.28, 2.98, 31.04], [-7.35, 2.93, 31.03], [-1.27, 0.12, 29.59], [-2.05, 4.03, 29.53]], "relaxed_positions_A": [[-4.02, 5.63, 7.03], [-4.02, 2.5, 7.66], [-2.01, 1.41, 7.22], [-2.01, 2.89, 9.31], [-2.01, 0.05, 9.21], [-4.02, 4.3, 9.21], [-4.02, 5.68, 11.25], [-4.02, 2.83, 11.26], [-2.01, 1.42, 11.27], [-2.01, 2.84, 13.26], [-2.01, 0.0, 13.26], [-4.02, 4.27, 13.26], [-4.02, 0.0, 15.27], [-4.02, 2.84, 15.27], [-2.01, 1.42, 15.27], [-2.01, 2.84, 17.28], [-2.01, 0.0, 17.28], [-4.02, 4.27, 17.28], [-4.02, 0.0, 19.29], [-4.02, 2.84, 19.29], [-2.01, 1.42, 19.29], [-2.01, 2.84, 21.3], [-2.01, 0.0, 21.3], [-4.02, 4.27, 21.3], [-4.01, -0.01, 23.34], [-4.02, 2.89, 23.35], [-2.01, 1.43, 23.3], [-2.21, 2.73, 25.3], [-2.04, 5.66, 25.27], [-4.0, 4.32, 25.42], [-2.18, 4.12, 27.57], [-4.02, 1.8, 27.82], [-1.88, 1.17, 27.41], [-8.04, 5.63, 7.03], [-8.05, 2.5, 7.66], [-6.03, 1.41, 7.22], [-6.03, 2.89, 9.31], [-6.03, 0.05, 9.21], [-8.05, 4.3, 9.21], [-8.04, 5.68, 11.25], [-8.05, 2.83, 11.26], [-6.03, 1.42, 11.27], [-6.03, 2.84, 13.26], [-6.03, 0.0, 13.26], [0.0, 4.27, 13.26], [-8.05, 0.0, 15.27], [0.0, 2.84, 15.27], [-6.03, 1.42, 15.27], [-6.03, 2.84, 17.28], [-6.03, 0.0, 17.28], [-8.05, 4.27, 17.28], [0.0, 0.0, 19.29], [-8.05, 2.84, 19.29], [-6.03, 1.42, 19.29], [-6.03, 2.84, 21.3], [-6.03, 0.0, 21.3], [0.0, 4.27, 21.3], [-0.01, 5.68, 23.31], [-0.01, 2.81, 23.32], [-6.04, 1.42, 23.3], [-5.93, 2.92, 25.26], [-6.01, 5.63, 25.26], [-0.06, 4.27, 25.34], [-7.06, 5.08, 27.85], [-0.09, 2.47, 26.79], [-6.14, 1.49, 27.12], [-3.85, 0.89, 46.54], [-4.69, 4.93, 46.74], [-3.97, 3.9, 45.27], [-4.68, 2.06, 45.23], [-3.98, 1.07, 43.63], [-1.98, 1.09, 43.65], [-3.98, 3.92, 42.09], [-4.67, 2.04, 42.09], [-3.98, 1.08, 40.52], [-1.99, 1.1, 40.52], [-6.67, 2.02, 38.95], [-4.67, 2.04, 38.95], [-3.98, 1.08, 37.39], [-4.67, 4.89, 37.39], [-3.98, 3.92, 35.82], [-4.67, 2.04, 35.82], [-3.98, 1.08, 34.27], [-1.99, 1.1, 34.25], [-3.97, 3.92, 32.76], [-4.67, 2.06, 32.73], [-3.94, 1.1, 31.18], [-1.98, 1.14, 31.13], [-3.85, 3.84, 29.93], [-4.63, 2.14, 29.7], [-6.53, 4.68, 46.54], [-7.38, 3.04, 46.74], [-6.65, 2.01, 45.27], [-7.36, 0.16, 45.23], [-6.66, 4.86, 43.63], [-4.66, 4.88, 43.65], [-6.67, 2.02, 42.09], [-7.35, 0.15, 42.09], [-6.67, 4.87, 40.52], [-4.67, 4.89, 40.52], [-1.3, 0.13, 38.95], [-7.35, 0.15, 38.95], [-6.67, 4.87, 37.39], [-7.35, 2.99, 37.39], [-6.67, 2.02, 35.82], [-7.35, 0.15, 35.82], [-6.67, 4.86, 34.26], [-4.67, 4.9, 34.28], [-6.67, 2.0, 32.67], [-7.35, 0.12, 32.71], [-6.7, 4.81, 31.13], [-4.7, 4.95, 31.19], [-6.56, 1.79, 29.57], [-7.4, 0.06, 29.66], [-1.16, 2.79, 46.54], [-2.01, 1.14, 46.74], [-1.29, 0.11, 45.27], [-1.99, 3.95, 45.23], [-1.3, 2.97, 43.63], [-7.34, 2.98, 43.65], [-1.3, 0.13, 42.09], [-1.99, 3.94, 42.09], [-1.3, 2.97, 40.52], [-7.35, 2.99, 40.52], [-3.98, 3.92, 38.95], [-1.99, 3.94, 38.95], [-1.3, 2.97, 37.39], [-1.99, 1.1, 37.39], [-1.3, 0.13, 35.82], [-1.99, 3.94, 35.82], [-1.3, 2.98, 34.24], [-7.35, 2.98, 34.24], [-1.29, 0.14, 32.68], [-1.98, 3.95, 32.67], [-1.27, 2.99, 31.04], [-7.34, 2.93, 31.04], [-1.26, 0.15, 29.59], [-2.03, 4.05, 29.56]], "largest_force_eV_per_A": 0.072}, "notes_on_the_results": {"warnings": ["The joined cell has rearranged, moving an atom of Li in LiZnP by 2.4 Å, and another search could end elsewhere."]}, "run_times": ["structure search with the learned potential PET-MAD and D3 (138 atoms): 321 s on 16 vCPUs (AMD EPYC).", "r²SCAN+rVV10 potentials and edges of a bulk crystal in our DFT code, 2 runs (2 to 3 atoms): 5 to 6 s each on 16 vCPUs (AMD EPYC).", "HSE06 band edges of a bulk crystal in our DFT code, 2 runs (2 to 3 atoms): 4 to 6 s each on 16 vCPUs (AMD EPYC).", "r²SCAN+rVV10 relaxation of a slab in our DFT code, 3 runs (66 to 138 atoms): 30 to 276 s each on 16 vCPUs (AMD EPYC).", "r²SCAN+rVV10 single point of a slab in our DFT code, 3 runs (66 to 138 atoms): 31 to 166 s each on 16 vCPUs (AMD EPYC, Intel Xeon)."]}